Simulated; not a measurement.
{"series": "Reactions at a model of a methyl (a low-k SiOCH, as Si(CH3)(OSiH3)3), at its Si–CH3: exchange", "what_changes": "the molecule", "about": "These values are gathered from the members' own records, and the series may have further members that aren't given here. A pair of members is compared in the methods that have both. The methods disagree on it if two put it in opposite orders, each by more than any stated margin, and it's otherwise too close to tell if one is within that margin. Signs are counted likewise. A percentage is null where the mean size is within the margin. Agreement between methods doesn't show that they're right.", "quantities": [{"quantity": "the reaction's enthalpy at 298 K, in kJ/mol", "methods_and_checks": ["Single points in def2-TZVPD in PySCF, on ωB97X-D3(BJ) structures (or in a few cases ωB97X-V's) that the learned potential OrbMol-v2 proposed, with harmonic thermal terms. Each is one reaction of free molecules in the gas, which was listed by rule, and the pair may react faster in another way. Against measurements on small molecules, ωB97M-V missed three of our five marks. Its reaction enthalpies are off by 7 kJ/mol on average (8%) in 27 cases with no transition metal, which passed, and by 20 (24%) in 14 with one, which missed. Its 16 rates of abstraction are off threefold on average, which passed. Its 12 other rates are off twentyfold, and their changes between like cases by 106%, which missed. The worst are its only two of transition metals: Ti(NMe2)4 with NH3 is ten million times too slow, for no known reason, and Fe(CO)4 with H2, which changes spin, 20,000 times too fast. Its 20 activation energies are off by 7 kJ/mol (42%), which missed. In that order CCSD(T), which lacks that Ti case, is off by 6%, 16%, elevenfold, eightfold and 21%. Four more cases have no calculated rate. Nearly all the rates are of silanes and germanes, and none is of Mo, W, Ru, Rh or Ir, nor of an exchange between centres, a silylation, an addition to an oxo or a transfer of O. The second reactant is a small molecule that stands for one site of a surface, and its other groups only cap the bonds that would go on into the solid. It's free in the gas, so it lacks the solid's stiffness, crowding and neighbouring sites, and a cap that bends round and binds can set a value or a trend. Each molecule is taken as a monomer, though some dimerise, as many of Al's do. No site's model was checked against a measurement on a surface. So a small difference between two sites may be chance."], "members": [{"member": "Al(CH3CH(CH3)O)(CH3)2 + Si(CH3)(OSiH3)3 → Al(CH3)3 + Si(OSiH3)3(OCH(CH3)2)", "ωB97M-V": 32.3, "PW6B95-D3(BJ)": 34.4, "PBE0-D3(BJ)": 33.4, "r²SCAN-D4": 33.3}, {"member": "C6H5NH2 + Si(CH3)(OSiH3)3 → CH4 + Si(OSiH3)3(NHC6H5)", "ωB97M-V": -70.7, "PW6B95-D3(BJ)": -73.1, "PBE0-D3(BJ)": -67.7, "r²SCAN-D4": -72.0}, {"member": "CH3C(O)OH + Si(CH3)(OSiH3)3 → CH4 + Si(OSiH3)3(OC(O)(CH3))", "ωB97M-V": -108.3, "PW6B95-D3(BJ)": -109.2, "PBE0-D3(BJ)": -98.2, "r²SCAN-D4": -109.7}, {"member": "CH3CH2OH + Si(CH3)(OSiH3)3 → CH4 + Si(OSiH3)3(OCH2CH3)", "ωB97M-V": -112.4, "PW6B95-D3(BJ)": -112.3, "PBE0-D3(BJ)": -105.6, "r²SCAN-D4": -115.8}, {"member": "CH3CH2SH + Si(CH3)(OSiH3)3 → CH4 + Si(OSiH3)3(SCH2CH3)", "ωB97M-V": -51.6, "PW6B95-D3(BJ)": -56.2, "PBE0-D3(BJ)": -55.7, "r²SCAN-D4": -57.0}, {"member": "CoCp(CO)2 + Si(CH3)(OSiH3)3 → Co(CH3)(CO)2 + Si(OSiH3)3(cyclo[CHCHCHCHCH]) (Cp is cyclopentadienyl, C5H5) (Co(CH3)(CO)2 as a triplet)", "note": "Its own record has doubts.", "ωB97M-V": 204.5, "PW6B95-D3(BJ)": 217.1, "PBE0-D3(BJ)": 209.2, "r²SCAN-D4": 259.5}, {"member": "CoCp2 + Si(CH3)(OSiH3)3 → Co(CH3)Cp + Si(OSiH3)3(cyclo[CHCHCHCHCH]) (Cp is cyclopentadienyl, C5H5) (Co(CH3)Cp as a quartet)", "note": "Its own record has doubts.", "ωB97M-V": 159.7, "PW6B95-D3(BJ)": 174.7, "PBE0-D3(BJ)": 156.2, "r²SCAN-D4": 207.2}, {"member": "H2O + Si(CH3)(OSiH3)3 → CH4 + Si(OH)(OSiH3)3", "ωB97M-V": -104.8, "PW6B95-D3(BJ)": -105.0, "PBE0-D3(BJ)": -98.7, "r²SCAN-D4": -109.8}, {"member": "HCl + Si(CH3)(OSiH3)3 → CH4 + SiCl(OSiH3)3", "ωB97M-V": -91.1, "PW6B95-D3(BJ)": -92.7, "PBE0-D3(BJ)": -90.3, "r²SCAN-D4": -96.1}, {"member": "HF + Si(CH3)(OSiH3)3 → CH4 + SiF(OSiH3)3", "ωB97M-V": -143.6, "PW6B95-D3(BJ)": -146.1, "PBE0-D3(BJ)": -136.7, "r²SCAN-D4": -150.4}, {"member": "HN(CH3)2 + Si(CH3)(OSiH3)3 → CH4 + Si(OSiH3)3(N(CH3)2)", "ωB97M-V": -66.4, "PW6B95-D3(BJ)": -65.6, "PBE0-D3(BJ)": -63.1, "r²SCAN-D4": -67.5}, {"member": "Hf(CH3)2Cp2 + Si(CH3)(OSiH3)3 → Hf(CH3)3Cp + Si(OSiH3)3(cyclo[CHCHCHCHCH]) (Cp is cyclopentadienyl, C5H5)", "note": "Its own record has doubts.", "ωB97M-V": 182.1, "PW6B95-D3(BJ)": 192.6, "PBE0-D3(BJ)": 177.1, "r²SCAN-D4": 174.4}, {"member": "HfCl4 + Si(CH3)(OSiH3)3 → Hf(CH3)Cl3 + SiCl(OSiH3)3", "ωB97M-V": 93.1, "PW6B95-D3(BJ)": 98.0, "PBE0-D3(BJ)": 95.0, "r²SCAN-D4": 94.8}, {"member": "HfCpCl3 + Si(CH3)(OSiH3)3 → Hf(CH3)Cl3 + Si(OSiH3)3(cyclo[CHCHCHCHCH]) (Cp is cyclopentadienyl, C5H5)", "note": "Its own record has doubts.", "ωB97M-V": 182.3, "PW6B95-D3(BJ)": 189.4, "PBE0-D3(BJ)": 178.6, "r²SCAN-D4": 173.1}, {"member": "HfCpCl3 + Si(CH3)(OSiH3)3 → Hf(CH3)CpCl2 + SiCl(OSiH3)3 (Cp is cyclopentadienyl, C5H5)", "ωB97M-V": 100.9, "PW6B95-D3(BJ)": 106.2, "PBE0-D3(BJ)": 103.4, "r²SCAN-D4": 101.9}, {"member": "HfI4 + Si(CH3)(OSiH3)3 → Hf(CH3)I3 + SiI(OSiH3)3", "ωB97M-V": 100.0, "PW6B95-D3(BJ)": 109.0, "PBE0-D3(BJ)": 103.9, "r²SCAN-D4": 103.6}, {"member": "MoCl5 + Si(CH3)(OSiH3)3 → Mo(CH3)Cl4 + SiCl(OSiH3)3", "ωB97M-V": -17.2, "PW6B95-D3(BJ)": -4.8, "PBE0-D3(BJ)": -7.3, "r²SCAN-D4": -2.4}, {"member": "MoF6 + Si(CH3)(OSiH3)3 → Mo(CH3)F5 + SiF(OSiH3)3", "ωB97M-V": -25.3, "PW6B95-D3(BJ)": -27.2, "PBE0-D3(BJ)": -17.8, "r²SCAN-D4": -5.2}, {"member": "MoH2Cp2 + Si(CH3)(OSiH3)3 → MoH(CH3)Cp2 + SiH(OSiH3)3 (Cp is cyclopentadienyl, C5H5)", "note": "Its own record has doubts.", "ωB97M-V": 98.8, "PW6B95-D3(BJ)": 94.2, "PBE0-D3(BJ)": 100.8, "r²SCAN-D4": 98.8}, {"member": "MoH2Cp2 + Si(CH3)(OSiH3)3 → MoH2(CH3)Cp + Si(OSiH3)3(cyclo[CHCHCHCHCH]) (Cp is cyclopentadienyl, C5H5)", "ωB97M-V": 301.3, "PW6B95-D3(BJ)": 311.6, "PBE0-D3(BJ)": 305.0, "r²SCAN-D4": 295.8}, {"member": "MoO2Br2 + Si(CH3)(OSiH3)3 → MoO2(CH3)Br + SiBr(OSiH3)3", "ωB97M-V": 37.8, "PW6B95-D3(BJ)": 46.5, "PBE0-D3(BJ)": 43.4, "r²SCAN-D4": 47.3}, {"member": "MoOCl4 + Si(CH3)(OSiH3)3 → MoO(CH3)Cl3 + SiCl(OSiH3)3", "ωB97M-V": -11.1, "PW6B95-D3(BJ)": 1.7, "PBE0-D3(BJ)": 0.5, "r²SCAN-D4": 7.7}, {"member": "MoOF4 + Si(CH3)(OSiH3)3 → MoO(CH3)F3 + SiF(OSiH3)3", "ωB97M-V": -29.5, "PW6B95-D3(BJ)": -29.4, "PBE0-D3(BJ)": -23.8, "r²SCAN-D4": -16.3}, {"member": "NH3 + Si(CH3)(OSiH3)3 → CH4 + Si(NH2)(OSiH3)3", "ωB97M-V": -62.2, "PW6B95-D3(BJ)": -61.5, "PBE0-D3(BJ)": -58.7, "r²SCAN-D4": -64.3}, {"member": "Ru(C2H5)Cp(CO)2 + Si(CH3)(OSiH3)3 → Ru(C2H5)(CH3)(CO)2 + Si(OSiH3)3(cyclo[CHCHCHCHCH]) (Cp is cyclopentadienyl, C5H5)", "note": "Its own record has doubts.", "ωB97M-V": 239.0, "PW6B95-D3(BJ)": 235.6, "PBE0-D3(BJ)": 229.7, "r²SCAN-D4": 225.8}, {"member": "Ru(C2H5)Cp(CO)2 + Si(CH3)(OSiH3)3 → Ru(CH3)Cp(CO)2 + Si(OSiH3)3(CH2CH3) (Cp is cyclopentadienyl, C5H5)", "note": "Its own record has doubts.", "ωB97M-V": 6.3, "PW6B95-D3(BJ)": 7.5, "PBE0-D3(BJ)": 6.1, "r²SCAN-D4": 8.3}, {"member": "Ru(cyclo[CHCHCHCHN])(EtCp) + Si(CH3)(OSiH3)3 → Ru(EtCp)(CH3) + Si(OSiH3)3(cyclo[NCHCHCHCH]) (EtCp is ethylcyclopentadienyl, C7H9)", "ωB97M-V": 230.7, "PW6B95-D3(BJ)": 234.6, "PBE0-D3(BJ)": 226.8, "r²SCAN-D4": 220.9}, {"member": "Ru(cyclo[CHCHCHCHN])(EtCp) + Si(CH3)(OSiH3)3 → Ru(cyclo[CHCHCHCHN])(CH3) + Si(OSiH3)3(cyclo[C(CH2CH3)CHCHCHCH]) (EtCp is ethylcyclopentadienyl, C7H9)", "ωB97M-V": 366.5, "PW6B95-D3(BJ)": 373.6, "PBE0-D3(BJ)": 363.3, "r²SCAN-D4": 357.3}, {"member": "RuCp2 + Si(CH3)(OSiH3)3 → Ru(CH3)Cp + Si(OSiH3)3(cyclo[CHCHCHCHCH]) (Cp is cyclopentadienyl, C5H5)", "note": "Its own record has doubts.", "ωB97M-V": 363.0, "PW6B95-D3(BJ)": 367.9, "PBE0-D3(BJ)": 360.3, "r²SCAN-D4": 356.5}, {"member": "Si(CH3)2(N(CH3)2)2 + Si(CH3)(OSiH3)3 → Si(CH3)3(N(CH3)2) + Si(OSiH3)3(N(CH3)2)", "ωB97M-V": 4.8, "PW6B95-D3(BJ)": 7.0, "PBE0-D3(BJ)": 4.5, "r²SCAN-D4": 3.8}, {"member": "Si(CH3)3(N(CH3)2) + Si(CH3)(OSiH3)3 → Si(CH3)4 + Si(OSiH3)3(N(CH3)2)", "ωB97M-V": -7.5, "PW6B95-D3(BJ)": -6.6, "PBE0-D3(BJ)": -8.7, "r²SCAN-D4": -9.0}, {"member": "Si(CH3)3(NHSi(CH3)3) + Si(CH3)(OSiH3)3 → Si(CH3)4 + Si(CH3)3(NHSi(OSiH3)3)", "ωB97M-V": -10.2, "PW6B95-D3(BJ)": -9.1, "PBE0-D3(BJ)": -12.1, "r²SCAN-D4": -11.7}, {"member": "Si(CH3)3(OCH3) + Si(CH3)(OSiH3)3 → Si(CH3)4 + Si(OCH3)(OSiH3)3", "ωB97M-V": -1.4, "PW6B95-D3(BJ)": 0.5, "PBE0-D3(BJ)": -2.0, "r²SCAN-D4": -3.1}, {"member": "Si(OCH3)3(CH2CH2CH3) + Si(CH3)(OSiH3)3 → Si(CH3)(OCH3)2(CH2CH2CH3) + Si(OCH3)(OSiH3)3", "ωB97M-V": 6.1, "PW6B95-D3(BJ)": 9.4, "PBE0-D3(BJ)": 5.7, "r²SCAN-D4": 4.5}, {"member": "SiCl(CH3)3 + Si(CH3)(OSiH3)3 → Si(CH3)4 + SiCl(OSiH3)3", "ωB97M-V": 23.0, "PW6B95-D3(BJ)": 25.2, "PBE0-D3(BJ)": 23.1, "r²SCAN-D4": 21.4}, {"member": "SiCl3(CH2CH2CH3) + Si(CH3)(OSiH3)3 → SiCl2(CH3)(CH2CH2CH3) + SiCl(OSiH3)3", "ωB97M-V": -5.4, "PW6B95-D3(BJ)": -2.7, "PBE0-D3(BJ)": -5.1, "r²SCAN-D4": -6.3}, {"member": "TiCl4 + Si(CH3)(OSiH3)3 → Ti(CH3)Cl3 + SiCl(OSiH3)3", "ωB97M-V": 56.6, "PW6B95-D3(BJ)": 67.6, "PBE0-D3(BJ)": 66.4, "r²SCAN-D4": 71.7}, {"member": "WCl5 + Si(CH3)(OSiH3)3 → W(CH3)Cl4 + SiCl(OSiH3)3", "note": "Its own record has doubts.", "ωB97M-V": -2.0, "PW6B95-D3(BJ)": 7.1, "PBE0-D3(BJ)": 3.7, "r²SCAN-D4": 4.9}, {"member": "WF6 + Si(CH3)(OSiH3)3 → W(CH3)F5 + SiF(OSiH3)3", "ωB97M-V": 25.1, "PW6B95-D3(BJ)": 24.2, "PBE0-D3(BJ)": 28.9, "r²SCAN-D4": 33.6}], "agreement": {"margin": 4.0, "all methods": {"on_each_member's_sign": {"agree": 33, "disagree": 1, "too_close_to_tell": 5}, "on_each_pair's_order": {"agree": 695, "disagree": 9, "too_close_to_tell": 37}}, "PW6B95-D3(BJ) against ωB97M-V": {"on_each_member's_sign": {"agree": 35, "disagree": 0, "too_close_to_tell": 4}, "on_each_pair's_order": {"agree": 712, "disagree": 2, "too_close_to_tell": 27}, "mean_difference": 3.61, "mean_absolute_difference_as_percent_of_the_mean_size": 5.0, "mean_absolute_difference_in_changes_between_members_as_percent_of_their_mean_size": 4.3}, "PBE0-D3(BJ) against ωB97M-V": {"on_each_member's_sign": {"agree": 36, "disagree": 0, "too_close_to_tell": 3}, "on_each_pair's_order": {"agree": 712, "disagree": 2, "too_close_to_tell": 27}, "mean_difference": 2.06, "mean_absolute_difference_as_percent_of_the_mean_size": 4.3, "mean_absolute_difference_in_changes_between_members_as_percent_of_their_mean_size": 3.8}, "r²SCAN-D4 against ωB97M-V": {"on_each_member's_sign": {"agree": 34, "disagree": 1, "too_close_to_tell": 4}, "on_each_pair's_order": {"agree": 699, "disagree": 9, "too_close_to_tell": 33}, "mean_difference": 2.98, "mean_absolute_difference_as_percent_of_the_mean_size": 8.6, "mean_absolute_difference_in_changes_between_members_as_percent_of_their_mean_size": 9.1}}}, {"quantity": "the enthalpy of the fastest path's highest saddle over the free reactants at 298 K, in kJ/mol", "methods_and_checks": ["Single points in def2-TZVPD in PySCF, on ωB97X-D3(BJ) structures (or in a few cases ωB97X-V's) that the learned potential OrbMol-v2 proposed, with harmonic thermal terms. Each is one reaction of free molecules in the gas, which was listed by rule, and the pair may react faster in another way. Against measurements on small molecules, ωB97M-V missed three of our five marks. Its reaction enthalpies are off by 7 kJ/mol on average (8%) in 27 cases with no transition metal, which passed, and by 20 (24%) in 14 with one, which missed. Its 16 rates of abstraction are off threefold on average, which passed. Its 12 other rates are off twentyfold, and their changes between like cases by 106%, which missed. The worst are its only two of transition metals: Ti(NMe2)4 with NH3 is ten million times too slow, for no known reason, and Fe(CO)4 with H2, which changes spin, 20,000 times too fast. Its 20 activation energies are off by 7 kJ/mol (42%), which missed. In that order CCSD(T), which lacks that Ti case, is off by 6%, 16%, elevenfold, eightfold and 21%. Four more cases have no calculated rate. Nearly all the rates are of silanes and germanes, and none is of Mo, W, Ru, Rh or Ir, nor of an exchange between centres, a silylation, an addition to an oxo or a transfer of O. The second reactant is a small molecule that stands for one site of a surface, and its other groups only cap the bonds that would go on into the solid. It's free in the gas, so it lacks the solid's stiffness, crowding and neighbouring sites, and a cap that bends round and binds can set a value or a trend. Each molecule is taken as a monomer, though some dimerise, as many of Al's do. No site's model was checked against a measurement on a surface. So a small difference between two sites may be chance."], "members": [{"member": "Al(CH3CH(CH3)O)(CH3)2 + Si(CH3)(OSiH3)3 → Al(CH3)3 + Si(OSiH3)3(OCH(CH3)2)", "ωB97M-V": 44.8, "PW6B95-D3(BJ)": 40.5, "PBE0-D3(BJ)": 43.5, "r²SCAN-D4": 44.7}, {"member": "C6H5NH2 + Si(CH3)(OSiH3)3 → CH4 + Si(OSiH3)3(NHC6H5)", "ωB97M-V": 199.0, "PW6B95-D3(BJ)": 200.8, "PBE0-D3(BJ)": 191.6, "r²SCAN-D4": 191.0}, {"member": "CH3C(O)OH + Si(CH3)(OSiH3)3 → CH4 + Si(OSiH3)3(OC(O)(CH3))", "ωB97M-V": 140.4, "PW6B95-D3(BJ)": 140.7, "PBE0-D3(BJ)": 133.8, "r²SCAN-D4": 122.5}, {"member": "CH3CH2OH + Si(CH3)(OSiH3)3 → CH4 + Si(OSiH3)3(OCH2CH3)", "ωB97M-V": 159.2, "PW6B95-D3(BJ)": 160.7, "PBE0-D3(BJ)": 153.3, "r²SCAN-D4": 144.3}, {"member": "CH3CH2SH + Si(CH3)(OSiH3)3 → CH4 + Si(OSiH3)3(SCH2CH3)", "ωB97M-V": 226.7, "PW6B95-D3(BJ)": 216.7, "PBE0-D3(BJ)": 204.2, "r²SCAN-D4": 201.8}, {"member": "CoCp(CO)2 + Si(CH3)(OSiH3)3 → Co(CH3)(CO)2 + Si(OSiH3)3(cyclo[CHCHCHCHCH]) (Cp is cyclopentadienyl, C5H5) (Co(CH3)(CO)2 as a triplet)", "note": "Its own record has doubts.", "ωB97M-V": 231.6, "PW6B95-D3(BJ)": 237.0, "PBE0-D3(BJ)": 237.9, "r²SCAN-D4": 271.5}, {"member": "H2O + Si(CH3)(OSiH3)3 → CH4 + Si(OH)(OSiH3)3", "ωB97M-V": 169.2, "PW6B95-D3(BJ)": 170.1, "PBE0-D3(BJ)": 162.4, "r²SCAN-D4": 152.8}, {"member": "HCl + Si(CH3)(OSiH3)3 → CH4 + SiCl(OSiH3)3", "ωB97M-V": 153.3, "PW6B95-D3(BJ)": 148.4, "PBE0-D3(BJ)": 144.8, "r²SCAN-D4": 140.7}, {"member": "HF + Si(CH3)(OSiH3)3 → CH4 + SiF(OSiH3)3", "ωB97M-V": 135.2, "PW6B95-D3(BJ)": 135.3, "PBE0-D3(BJ)": 133.1, "r²SCAN-D4": 117.7}, {"member": "HN(CH3)2 + Si(CH3)(OSiH3)3 → CH4 + Si(OSiH3)3(N(CH3)2)", "ωB97M-V": 169.0, "PW6B95-D3(BJ)": 172.9, "PBE0-D3(BJ)": 163.0, "r²SCAN-D4": 159.1}, {"member": "HfCl4 + Si(CH3)(OSiH3)3 → Hf(CH3)Cl3 + SiCl(OSiH3)3", "note": "The highest saddle is also held by another of the model's groups (Hf–O 2.25 Å, order 0.35). Unless that is a neighbouring group of the site itself, a surface may not offer it, so the saddle may lie too low.", "ωB97M-V": 118.3, "PW6B95-D3(BJ)": 113.6, "PBE0-D3(BJ)": 123.6, "r²SCAN-D4": 132.2}, {"member": "HfCpCl3 + Si(CH3)(OSiH3)3 → Hf(CH3)Cl3 + Si(OSiH3)3(cyclo[CHCHCHCHCH]) (Cp is cyclopentadienyl, C5H5)", "note": "The highest saddle is also held by another of the model's groups (Hf–O 2.20 Å, order 0.42). Unless that is a neighbouring group of the site itself, a surface may not offer it, so the saddle may lie too low. Its own record has other doubts.", "ωB97M-V": 223.9, "PW6B95-D3(BJ)": 214.4, "PBE0-D3(BJ)": 220.6, "r²SCAN-D4": 222.1}, {"member": "HfCpCl3 + Si(CH3)(OSiH3)3 → Hf(CH3)CpCl2 + SiCl(OSiH3)3 (Cp is cyclopentadienyl, C5H5)", "note": "The highest saddle is also held by another of the model's groups (Hf–O 2.27 Å, order 0.31). Unless that is a neighbouring group of the site itself, a surface may not offer it, so the saddle may lie too low.", "ωB97M-V": 145.3, "PW6B95-D3(BJ)": 137.0, "PBE0-D3(BJ)": 153.8, "r²SCAN-D4": 162.8}, {"member": "HfI4 + Si(CH3)(OSiH3)3 → Hf(CH3)I3 + SiI(OSiH3)3", "note": "The highest saddle is also held by another of the model's groups (Hf–O 2.25 Å, order 0.35). Unless that is a neighbouring group of the site itself, a surface may not offer it, so the saddle may lie too low.", "ωB97M-V": 126.0, "PW6B95-D3(BJ)": 113.9, "PBE0-D3(BJ)": 127.7, "r²SCAN-D4": 150.8}, {"member": "MoCl5 + Si(CH3)(OSiH3)3 → Mo(CH3)Cl4 + SiCl(OSiH3)3", "ωB97M-V": 133.9, "PW6B95-D3(BJ)": 133.2, "PBE0-D3(BJ)": 136.7, "r²SCAN-D4": 150.9}, {"member": "MoF6 + Si(CH3)(OSiH3)3 → Mo(CH3)F5 + SiF(OSiH3)3", "ωB97M-V": 189.5, "PW6B95-D3(BJ)": 180.0, "PBE0-D3(BJ)": 195.9, "r²SCAN-D4": 188.8}, {"member": "MoH2Cp2 + Si(CH3)(OSiH3)3 → MoH2(CH3)Cp + Si(OSiH3)3(cyclo[CHCHCHCHCH]) (Cp is cyclopentadienyl, C5H5)", "ωB97M-V": 327.6, "PW6B95-D3(BJ)": 316.0, "PBE0-D3(BJ)": 314.9, "r²SCAN-D4": 316.2}, {"member": "MoO2Br2 + Si(CH3)(OSiH3)3 → MoO2(CH3)Br + SiBr(OSiH3)3", "note": "The highest saddle is also held by another of the model's groups (Mo–O 2.34 Å, order 0.18). Unless that is a neighbouring group of the site itself, a surface may not offer it, so the saddle may lie too low.", "ωB97M-V": 164.6, "PW6B95-D3(BJ)": 157.5, "PBE0-D3(BJ)": 164.0, "r²SCAN-D4": 173.6}, {"member": "MoOCl4 + Si(CH3)(OSiH3)3 → MoO(CH3)Cl3 + SiCl(OSiH3)3", "ωB97M-V": 155.9, "PW6B95-D3(BJ)": 155.0, "PBE0-D3(BJ)": 161.5, "r²SCAN-D4": 175.1}, {"member": "MoOF4 + Si(CH3)(OSiH3)3 → MoO(CH3)F3 + SiF(OSiH3)3", "ωB97M-V": 146.3, "PW6B95-D3(BJ)": 145.0, "PBE0-D3(BJ)": 152.0, "r²SCAN-D4": 145.7}, {"member": "NH3 + Si(CH3)(OSiH3)3 → CH4 + Si(NH2)(OSiH3)3", "ωB97M-V": 203.7, "PW6B95-D3(BJ)": 203.6, "PBE0-D3(BJ)": 194.0, "r²SCAN-D4": 190.4}, {"member": "Ru(C2H5)Cp(CO)2 + Si(CH3)(OSiH3)3 → Ru(C2H5)(CH3)(CO)2 + Si(OSiH3)3(cyclo[CHCHCHCHCH]) (Cp is cyclopentadienyl, C5H5)", "note": "The highest saddle is also held by another of the model's groups (Ru–O 2.23 Å, order 0.19). Unless that is a neighbouring group of the site itself, a surface may not offer it, so the saddle may lie too low. Its own record has other doubts.", "ωB97M-V": 251.3, "PW6B95-D3(BJ)": 252.5, "PBE0-D3(BJ)": 253.1, "r²SCAN-D4": 252.0}, {"member": "Ru(cyclo[CHCHCHCHN])(EtCp) + Si(CH3)(OSiH3)3 → Ru(cyclo[CHCHCHCHN])(CH3) + Si(OSiH3)3(cyclo[C(CH2CH3)CHCHCHCH]) (EtCp is ethylcyclopentadienyl, C7H9)", "ωB97M-V": 301.9, "PW6B95-D3(BJ)": 302.4, "PBE0-D3(BJ)": 294.6, "r²SCAN-D4": 279.5}, {"member": "RuCp2 + Si(CH3)(OSiH3)3 → Ru(CH3)Cp + Si(OSiH3)3(cyclo[CHCHCHCHCH]) (Cp is cyclopentadienyl, C5H5)", "note": "The highest saddle is also held by another of the model's groups (Ru–O 2.15 Å, order 0.21). Unless that is a neighbouring group of the site itself, a surface may not offer it, so the saddle may lie too low. Its own record has other doubts.", "ωB97M-V": 324.5, "PW6B95-D3(BJ)": 326.3, "PBE0-D3(BJ)": 324.3, "r²SCAN-D4": 320.9}, {"member": "Si(CH3)2(N(CH3)2)2 + Si(CH3)(OSiH3)3 → Si(CH3)3(N(CH3)2) + Si(OSiH3)3(N(CH3)2)", "ωB97M-V": 219.7, "PW6B95-D3(BJ)": 214.8, "PBE0-D3(BJ)": 226.0, "r²SCAN-D4": 228.3}, {"member": "Si(CH3)3(N(CH3)2) + Si(CH3)(OSiH3)3 → Si(CH3)4 + Si(OSiH3)3(N(CH3)2)", "ωB97M-V": 214.6, "PW6B95-D3(BJ)": 212.0, "PBE0-D3(BJ)": 219.2, "r²SCAN-D4": 221.1}, {"member": "Si(CH3)3(NHSi(CH3)3) + Si(CH3)(OSiH3)3 → Si(CH3)4 + Si(CH3)3(NHSi(OSiH3)3)", "ωB97M-V": 225.8, "PW6B95-D3(BJ)": 217.0, "PBE0-D3(BJ)": 225.0, "r²SCAN-D4": 232.8}, {"member": "Si(CH3)3(OCH3) + Si(CH3)(OSiH3)3 → Si(CH3)4 + Si(OCH3)(OSiH3)3", "ωB97M-V": 220.5, "PW6B95-D3(BJ)": 213.7, "PBE0-D3(BJ)": 219.7, "r²SCAN-D4": 222.4}, {"member": "Si(OCH3)3(CH2CH2CH3) + Si(CH3)(OSiH3)3 → Si(CH3)(OCH3)2(CH2CH2CH3) + Si(OCH3)(OSiH3)3", "ωB97M-V": 196.5, "PW6B95-D3(BJ)": 190.9, "PBE0-D3(BJ)": 198.3, "r²SCAN-D4": 198.4}, {"member": "SiCl(CH3)3 + Si(CH3)(OSiH3)3 → Si(CH3)4 + SiCl(OSiH3)3", "ωB97M-V": 221.4, "PW6B95-D3(BJ)": 217.3, "PBE0-D3(BJ)": 213.1, "r²SCAN-D4": 215.4}, {"member": "SiCl3(CH2CH2CH3) + Si(CH3)(OSiH3)3 → SiCl2(CH3)(CH2CH2CH3) + SiCl(OSiH3)3", "ωB97M-V": 262.8, "PW6B95-D3(BJ)": 250.8, "PBE0-D3(BJ)": 256.4, "r²SCAN-D4": 265.7}, {"member": "TiCl4 + Si(CH3)(OSiH3)3 → Ti(CH3)Cl3 + SiCl(OSiH3)3", "note": "The highest saddle is also held by another of the model's groups (Ti–O 2.10 Å, order 0.36). Unless that is a neighbouring group of the site itself, a surface may not offer it, so the saddle may lie too low.", "ωB97M-V": 156.5, "PW6B95-D3(BJ)": 142.4, "PBE0-D3(BJ)": 151.7, "r²SCAN-D4": 163.4}, {"member": "WCl5 + Si(CH3)(OSiH3)3 → W(CH3)Cl4 + SiCl(OSiH3)3", "note": "Its own record has doubts.", "ωB97M-V": 136.4, "PW6B95-D3(BJ)": 135.8, "PBE0-D3(BJ)": 138.5, "r²SCAN-D4": 150.8}, {"member": "WF6 + Si(CH3)(OSiH3)3 → W(CH3)F5 + SiF(OSiH3)3", "ωB97M-V": 211.0, "PW6B95-D3(BJ)": 202.3, "PBE0-D3(BJ)": 216.4, "r²SCAN-D4": 208.6}], "agreement": {"margin": 4.0, "all methods": {"on_each_member's_sign": {"agree": 34, "disagree": 0}, "on_each_pair's_order": {"agree": 470, "disagree": 41, "too_close_to_tell": 50}}, "PW6B95-D3(BJ) against ωB97M-V": {"on_each_member's_sign": {"agree": 34, "disagree": 0}, "on_each_pair's_order": {"agree": 515, "disagree": 0, "too_close_to_tell": 46}, "mean_difference": -3.99, "mean_absolute_difference_as_percent_of_the_mean_size": 2.6, "mean_absolute_difference_in_changes_between_members_as_percent_of_their_mean_size": 8.9}, "PBE0-D3(BJ) against ωB97M-V": {"on_each_member's_sign": {"agree": 34, "disagree": 0}, "on_each_pair's_order": {"agree": 508, "disagree": 11, "too_close_to_tell": 42}, "mean_difference": -1.7, "mean_absolute_difference_as_percent_of_the_mean_size": 2.9, "mean_absolute_difference_in_changes_between_members_as_percent_of_their_mean_size": 11.3}, "r²SCAN-D4 against ωB97M-V": {"on_each_member's_sign": {"agree": 34, "disagree": 0}, "on_each_pair's_order": {"agree": 489, "disagree": 34, "too_close_to_tell": 38}, "mean_difference": 0.226, "mean_absolute_difference_as_percent_of_the_mean_size": 5.8, "mean_absolute_difference_in_changes_between_members_as_percent_of_their_mean_size": 24.3}}}]}